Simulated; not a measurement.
{"material": "Fm-3m MgO(100) on Pm-3m Sr₃BiN(110)", "family": "junctions of semiconductors and insulators", "design": {"substrate": "Sr3BiN", "film": "MgO", "fit": 1}, "method": "One abrupt interface between two stoichiometric slabs in vacuum, at 0 K, with the film strained to the substrate. Indices are on the axes of each space group's standard setting. Each crystal was relaxed beforehand in r²SCAN+rVV10 in VASP. The learned potential PET-MAD ranked its faces and endings, and with D3 chose the arrangement, and but for magnetic metals and some other magnets set the film's thinning and inner displacements and each slab's far face, which DFT holds as they are. r²SCAN+rVV10 in our DFT code (PAW, 480 eV, dipole correction) relaxed up to 6 Å on each side of the interface, and the same atoms of each slab alone, for up to three pairs of endings. The values are those of the pair with the highest work of separation less the cost of its two cuts, which is the potential's less what the bare slabs gain in DFT. Band edges are those of the unstrained bulk crystals in HSE06, plus any spin–orbit shift, lined up by the atoms' potentials in each slab's middle, and followed to the interface along any field there. The spin–orbit shifts of Sr₃BiN are HSE06's own, on that build. They're how far the whole zone's edges move, against the mean potential, when the coupling is turned on.", "check_against_measurements": {"summary": "The valence offsets were compared with published measurements on 103 pairs, whatever face was measured, and the conduction offsets on 40, many of them derived from measured gaps. They were 0.91 and 0.93 eV off (root mean square). Half of the valence offsets were within 0.38 eV, but 19 missed by over 1 eV, and the worst by 3.9 eV. Sorted afterwards, those with a face that is said to be made neutral by a partly filled plane, or with a warning of a field, did no better than predicting no change, and those with a gap of over 6 eV were about 1.2 eV off. The work and the dipole are unchecked. About a fifth of the library was added after this comparison: most of its magnets, ordered alloys and semimetals, every crystal of over 24 atoms, and those with Pr, Nd or a noble gas.", "properties": {"valence offset": {"bar": "missed, with a mean error in a change of 0.92 eV, against a bar of 0.35 and 1.76 for predicting no change", "least_change_taken_as_resolved": "0.95 eV"}, "conduction offset": {"bar": "missed, with a mean error in a change of 0.70 eV, against a bar of 0.35 and 1.42 for predicting no change", "least_change_taken_as_resolved": "0.95 eV"}}}, "known_limit": "Our DFT code often warns that a k-mesh, which is shifted off Γ, lacks the crystal's symmetry. For 107 bulk crystals with that warning, the HSE06 gaps were within 0.1 eV of VASP's. Its effect on the slabs is untested.", "warnings": ["Nothing tests how far the two crystals would react in time, or whether this interface could be grown. Other faces, endings or oxygen contents can give very different values."], "caution": "Some of these results are doubtful; see the notes after them.", "substrate": {"formula": "Sr3BiN", "space_group": "Pm-3m", "lattice_lengths_A": [5.209, 5.209, 5.209], "face": "(110)", "cells_in_the_ending": 1, "outer_planes_before_relaxing": "Sr, SrBiN at 1.8 Å (the cut goes through a plane of Sr₂, and leaves it partly filled, with Sr)", "on_the_relaxed_bare_face": "each element's outermost atom lies at a depth of 0.0 Å for Sr, 1.4 Å for N and 1.5 Å for Bi", "hse06_gap_eV": 0.58, "r2scan_rvv10_gap_without_spin_orbit_coupling_eV": 0.55, "spin_orbit_coupling_included": true, "bare_ionisation_energy_eV": 1.77, "bare_electron_affinity_eV": 1.19}, "film": {"formula": "MgO", "space_group": "Fm-3m", "lattice_lengths_A": [4.185, 4.185, 4.185], "face": "(100)", "cells_in_the_ending": 1, "outer_planes_before_relaxing": "MgO, MgO at 2.1 Å", "on_the_relaxed_bare_face": "each element's outermost atom lies at a depth of 0.0 Å for O and 0.0 Å for Mg", "note": "The lattice lengths are the unstrained crystal's, and the bare levels the strained film's.", "hse06_gap_eV": 6.69, "r2scan_rvv10_gap_without_spin_orbit_coupling_eV": 5.78, "spin_orbit_coupling_included": false, "bare_ionisation_energy_eV": 6.25, "bare_electron_affinity_eV": -0.44}, "fit": "9 cells of MgO(100) on 2 of Sr₃BiN(110), with [02-1] along [1-11], in 76.7 Å² and 222 atoms; the film is strained by +1.6% and −4.2% in the plane and +0.8% along its normal", "values": {"valence_offset_eV": -4.65, "conduction_offset_eV": 1.47, "work_of_separation_J_per_m2": 0.44, "shortest_distance_across_A": 2.58, "interface_dipole_eV": -0.16, "alignment": "straddling (type I), with the lower conduction edge in Sr₃BiN and the higher valence edge in Sr₃BiN"}, "standard_errors": {}, "definitions": {"valence_offset_eV": "The film's valence edge less the substrate's.", "conduction_offset_eV": "The film's conduction edge less the substrate's.", "work_of_separation_J_per_m2": "The energy to part the interface into two relaxed slabs, with the film still strained.", "shortest_distance_across_A": "The shortest distance between an atom of the substrate and one of the film.", "interface_dipole_eV": "How far joining raises the film's levels against the substrate's, from where a common vacuum level puts them."}, "search": ["the learned potential PET-MAD, with D3's dispersion, relaxed 32 placings, and has a work of separation of 0.39 J/m² for this one", "Sr₃BiN ends, before relaxing and in one cell of its face, in Sr, SrBiN at 1.8 Å (the cut goes through a plane of Sr₂, and leaves it partly filled, with Sr)", "MgO ends, before relaxing and in one cell of its face, in MgO, MgO at 2.1 Å"], "other_endings": [], "bonding": "shortest distance across 2.58 Å (O–Sr, the film's atom first); contacts within 1.17 times their covalent radii and 0.7 Å of both atoms' shortest: O–Sr 2.6 per nm² at 2.58–2.69 Å, Mg–Sr 3.9 per nm² at 3.04–3.24 Å", "structure": {"cell_A": [[5.209, 7.367, 0.0], [-5.209, 7.367, 0.0], [0.0, 0.0, 53.76]], "symbols": "Sr Sr Bi N Sr Sr Sr Bi N Sr Sr Sr Bi N Sr Sr Sr Bi N Sr Sr Sr Bi N Sr Sr Sr Bi N Sr Sr Sr Bi N Sr Sr Sr Bi N Sr Sr Sr Bi N Sr Sr Sr Bi N Sr Sr Sr Bi N Sr Sr Sr Bi N Sr Mg O Mg O Mg O Mg O Mg O Mg O Mg O Mg O Mg O Mg O Mg O Mg O Mg O Mg O Mg O Mg O Mg O Mg O Mg O Mg O Mg O Mg O Mg O Mg O Mg O Mg O Mg O Mg O Mg O Mg O Mg O Mg O Mg O Mg O Mg O Mg O Mg O Mg O Mg O Mg O Mg O Mg O Mg O Mg O Mg O Mg O Mg O Mg O Mg O Mg O Mg O Mg O Mg O Mg O Mg O Mg O Mg O Mg O Mg O Mg O Mg O Mg O Mg O Mg O Mg O Mg O Mg O Mg O Mg O Mg O Mg O Mg O Mg O Mg O Mg O Mg O Mg O Mg O Mg O Mg O Mg O", "substrate_atoms": 60, "positions_from_the_learned_potential_A": [[-2.6, 9.46, 6.59], [0.0, 14.51, 7.91], [0.0, 3.57, 8.12], [-2.61, 7.58, 7.98], [2.61, 5.4, 9.65], [-2.6, 9.08, 10.0], [0.0, 3.68, 11.67], [0.0, 0.0, 11.67], [2.6, 3.68, 11.67], [-2.6, 9.21, 13.52], [2.6, 5.53, 13.52], [0.0, 0.0, 15.36], [0.0, 3.68, 15.36], [-2.6, 7.37, 15.36], [2.6, 5.53, 17.2], [-2.6, 9.21, 17.2], [0.0, 3.68, 19.04], [0.0, 0.0, 19.04], [2.6, 3.68, 19.04], [-2.6, 9.21, 20.88], [2.6, 5.53, 20.88], [-0.0, 0.03, 22.74], [-0.01, 3.63, 22.7], [-2.61, 7.36, 22.68], [2.58, 5.37, 24.37], [-2.61, 9.07, 24.77], [-0.03, 3.43, 26.48], [-0.04, 14.64, 26.28], [2.58, 3.83, 26.37], [2.57, 5.75, 27.69], [2.6, 9.46, 6.59], [0.0, 7.15, 7.91], [0.0, 10.94, 8.12], [2.6, 7.58, 7.98], [-2.6, 5.4, 9.65], [2.61, 9.08, 10.0], [0.0, 11.05, 11.67], [0.0, 7.37, 11.67], [2.6, 11.05, 11.67], [2.6, 9.21, 13.52], [-2.6, 5.53, 13.52], [0.0, 7.37, 15.36], [0.0, 11.05, 15.36], [2.6, 7.37, 15.36], [-2.6, 5.53, 17.2], [2.6, 9.21, 17.2], [0.0, 11.05, 19.04], [0.0, 7.37, 19.04], [2.6, 11.05, 19.04], [2.6, 9.21, 20.88], [-2.6, 5.53, 20.88], [-0.0, 7.41, 22.74], [-0.01, 11.0, 22.7], [2.59, 7.36, 22.68], [-2.59, 5.35, 24.33], [2.59, 9.06, 24.75], [0.02, 10.87, 26.45], [0.01, 7.31, 26.34], [-2.61, 3.85, 26.36], [-2.59, 5.86, 27.59], [-2.47, 3.74, 47.16], [-0.44, 3.33, 47.17], [-0.44, 3.33, 45.06], [-2.47, 3.74, 45.04], [1.58, 2.92, 42.95], [-0.44, 3.33, 42.93], [-0.44, 3.33, 40.84], [-0.15, 5.38, 40.84], [-2.47, 3.74, 38.73], [-0.44, 3.33, 38.73], [-0.44, 3.33, 36.62], [-0.73, 1.28, 36.62], [-2.46, 3.74, 34.52], [-0.44, 3.33, 34.51], [-0.44, 3.32, 32.38], [-2.46, 3.75, 32.38], [-2.47, 3.69, 30.25], [-0.43, 3.33, 30.21], [-0.15, 5.37, 47.16], [1.87, 4.96, 47.17], [1.87, 4.97, 45.06], [-0.15, 5.37, 45.04], [-1.31, 11.92, 42.95], [1.87, 4.97, 42.93], [1.87, 4.97, 40.84], [2.16, 7.01, 40.84], [-0.15, 5.38, 38.73], [1.87, 4.97, 38.73], [1.87, 4.97, 36.62], [1.59, 2.92, 36.62], [-0.15, 5.37, 34.52], [1.87, 4.96, 34.52], [1.87, 4.96, 32.43], [-0.15, 5.36, 32.39], [-0.14, 5.39, 30.28], [1.89, 4.99, 30.2], [2.16, 7.01, 47.16], [4.19, 6.6, 47.17], [4.19, 6.6, 45.06], [2.16, 7.01, 45.04], [-4.2, 6.19, 42.95], [4.19, 6.6, 42.93], [4.19, 6.6, 40.84], [-0.73, 1.28, 40.84], [2.16, 7.01, 38.73], [4.19, 6.6, 38.73], [4.19, 6.6, 36.62], [-1.31, 11.93, 36.62], [2.16, 7.01, 34.53], [4.19, 6.6, 34.52], [4.19, 6.61, 32.43], [2.16, 7.0, 32.45], [2.14, 7.06, 30.43], [4.15, 6.58, 30.31], [-0.73, 1.28, 47.16], [-3.92, 8.24, 47.17], [-3.92, 8.24, 45.06], [-0.73, 1.28, 45.04], [-1.89, 7.83, 42.95], [-3.91, 8.24, 42.93], [-3.91, 8.24, 40.84], [1.59, 2.92, 40.84], [-0.73, 1.28, 38.73], [-3.91, 8.24, 38.73], [-3.91, 8.24, 36.62], [-4.2, 6.2, 36.62], [-0.73, 1.29, 34.52], [-3.91, 8.24, 34.51], [-3.92, 8.25, 32.4], [-0.73, 1.28, 32.4], [-0.73, 1.26, 30.17], [-3.91, 8.23, 30.3], [1.58, 2.92, 47.16], [-1.6, 9.88, 47.17], [-1.6, 9.88, 45.06], [1.58, 2.92, 45.04], [0.43, 9.47, 42.95], [-1.6, 9.88, 42.93], [-1.6, 9.88, 40.84], [-1.31, 11.93, 40.84], [1.59, 2.92, 38.73], [-1.6, 9.88, 38.73], [-1.6, 9.88, 36.62], [-1.89, 7.83, 36.62], [1.58, 2.92, 34.52], [-1.6, 9.88, 34.51], [-1.6, 9.87, 32.42], [1.58, 2.93, 32.39], [1.6, 2.9, 30.24], [-1.59, 9.88, 30.32], [-1.31, 11.92, 47.16], [0.71, 11.51, 47.17], [0.71, 11.51, 45.06], [-1.31, 11.92, 45.04], [-2.47, 3.74, 42.95], [0.72, 11.51, 42.93], [0.72, 11.52, 40.84], [-4.2, 6.2, 40.84], [-1.31, 11.93, 38.73], [0.72, 11.52, 38.73], [0.72, 11.52, 36.62], [0.43, 9.47, 36.62], [-1.31, 11.92, 34.52], [0.72, 11.52, 34.52], [0.73, 11.5, 32.42], [-1.31, 11.92, 32.43], [-1.29, 11.89, 30.39], [0.72, 11.52, 30.25], [-4.21, 6.19, 47.16], [-2.18, 5.78, 47.17], [-2.18, 5.78, 45.06], [-4.21, 6.19, 45.04], [-0.15, 5.38, 42.95], [-2.18, 5.78, 42.93], [-2.18, 5.79, 40.84], [-1.89, 7.83, 40.84], [-4.2, 6.2, 38.73], [-2.18, 5.79, 38.73], [-2.18, 5.79, 36.62], [-2.47, 3.74, 36.62], [-4.2, 6.19, 34.52], [-2.18, 5.78, 34.51], [-2.18, 5.78, 32.41], [-4.2, 6.18, 32.4], [-4.26, 6.21, 30.33], [-2.19, 5.79, 30.15], [-1.89, 7.83, 47.16], [0.14, 7.42, 47.17], [0.14, 7.42, 45.06], [-1.89, 7.83, 45.04], [2.16, 7.01, 42.95], [0.14, 7.42, 42.93], [0.14, 7.42, 40.84], [0.43, 9.47, 40.84], [-1.89, 7.83, 38.73], [0.14, 7.42, 38.73], [0.14, 7.42, 36.62], [-0.15, 5.38, 36.62], [-1.89, 7.83, 34.52], [0.14, 7.42, 34.52], [0.13, 7.43, 32.44], [-1.9, 7.82, 32.42], [-1.88, 7.86, 30.31], [0.14, 7.42, 30.38], [0.42, 9.47, 47.16], [2.45, 9.06, 47.17], [2.45, 9.06, 45.06], [0.42, 9.47, 45.04], [-0.73, 1.28, 42.95], [2.45, 9.06, 42.93], [2.45, 9.06, 40.84], [-2.47, 3.74, 40.84], [0.43, 9.47, 38.73], [2.45, 9.06, 38.73], [2.45, 9.06, 36.62], [2.16, 7.01, 36.62], [0.43, 9.47, 34.52], [2.45, 9.06, 34.52], [2.46, 9.07, 32.42], [0.43, 9.47, 32.42], [0.43, 9.44, 30.27], [2.45, 9.05, 30.31]], "relaxed_positions_A": [[-2.6, 9.46, 6.59], [0.0, 14.51, 7.91], [0.0, 3.57, 8.12], [-2.61, 7.58, 7.98], [2.61, 5.4, 9.65], [-2.6, 9.08, 10.0], [0.0, 3.68, 11.67], [0.0, 0.0, 11.67], [2.6, 3.68, 11.67], [-2.6, 9.21, 13.52], [2.6, 5.53, 13.52], [0.0, 0.0, 15.36], [0.0, 3.68, 15.36], [-2.6, 7.37, 15.36], [2.6, 5.53, 17.2], [-2.6, 9.21, 17.2], [0.0, 3.68, 19.04], [0.0, 0.0, 19.04], [2.6, 3.68, 19.04], [-2.6, 9.21, 20.88], [2.6, 5.53, 20.88], [-0.0, 0.03, 22.72], [0.0, 3.62, 22.71], [-2.6, 7.36, 22.72], [2.6, 5.36, 24.36], [-2.61, 9.07, 24.75], [-0.03, 3.46, 26.5], [-0.03, 14.66, 26.29], [2.6, 3.86, 26.38], [2.59, 5.79, 27.73], [2.6, 9.46, 6.59], [0.0, 7.15, 7.91], [0.0, 10.94, 8.12], [2.6, 7.58, 7.98], [-2.6, 5.4, 9.65], [2.61, 9.08, 10.0], [0.0, 11.05, 11.67], [0.0, 7.37, 11.67], [2.6, 11.05, 11.67], [2.6, 9.21, 13.52], [-2.6, 5.53, 13.52], [0.0, 7.37, 15.36], [0.0, 11.05, 15.36], [2.6, 7.37, 15.36], [-2.6, 5.53, 17.2], [2.6, 9.21, 17.2], [0.0, 11.05, 19.04], [0.0, 7.37, 19.04], [2.6, 11.05, 19.04], [2.6, 9.21, 20.88], [-2.6, 5.53, 20.88], [-0.0, 7.4, 22.71], [-0.0, 10.99, 22.72], [2.6, 7.36, 22.72], [-2.6, 5.35, 24.33], [2.6, 9.06, 24.73], [0.02, 10.87, 26.47], [0.03, 7.3, 26.29], [-2.59, 3.89, 26.36], [-2.58, 5.89, 27.63], [-2.47, 3.73, 47.19], [-0.45, 3.32, 47.21], [-0.45, 3.32, 45.09], [-2.47, 3.73, 45.07], [1.58, 2.92, 42.99], [-0.44, 3.32, 42.97], [-0.44, 3.33, 40.87], [-0.15, 5.37, 40.87], [-2.47, 3.74, 38.76], [-0.44, 3.33, 38.76], [-0.44, 3.33, 36.66], [-0.73, 1.28, 36.66], [-2.46, 3.74, 34.54], [-0.44, 3.33, 34.53], [-0.44, 3.31, 32.38], [-2.46, 3.75, 32.4], [-2.47, 3.69, 30.25], [-0.42, 3.33, 30.22], [-0.16, 5.37, 47.19], [1.87, 4.96, 47.21], [1.87, 4.96, 45.09], [-0.16, 5.37, 45.07], [-1.31, 11.92, 42.99], [1.87, 4.96, 42.97], [1.87, 4.96, 40.87], [2.16, 7.01, 40.87], [-0.15, 5.37, 38.76], [1.87, 4.96, 38.76], [1.87, 4.96, 36.66], [1.58, 2.92, 36.66], [-0.16, 5.37, 34.54], [1.87, 4.96, 34.54], [1.87, 4.95, 32.43], [-0.16, 5.36, 32.4], [-0.14, 5.39, 30.3], [1.89, 4.99, 30.2], [2.16, 7.01, 47.19], [4.18, 6.6, 47.21], [4.18, 6.6, 45.09], [2.16, 7.01, 45.07], [-4.21, 6.19, 42.99], [4.19, 6.6, 42.97], [4.19, 6.6, 40.87], [-0.73, 1.28, 40.87], [2.16, 7.01, 38.76], [4.19, 6.6, 38.76], [4.19, 6.6, 36.66], [-1.31, 11.92, 36.66], [2.16, 7.01, 34.55], [4.19, 6.6, 34.54], [4.18, 6.61, 32.44], [2.16, 7.0, 32.47], [2.13, 7.07, 30.45], [4.14, 6.58, 30.31], [-0.74, 1.28, 47.19], [-3.92, 8.23, 47.21], [-3.92, 8.23, 45.09], [-0.74, 1.28, 45.07], [-1.89, 7.83, 42.99], [-3.92, 8.24, 42.97], [-3.92, 8.24, 40.87], [1.58, 2.92, 40.87], [-0.73, 1.28, 38.76], [-3.92, 8.24, 38.76], [-3.92, 8.24, 36.66], [-4.21, 6.19, 36.66], [-0.73, 1.28, 34.54], [-3.92, 8.24, 34.54], [-3.92, 8.25, 32.41], [-0.73, 1.28, 32.42], [-0.73, 1.26, 30.2], [-3.91, 8.22, 30.31], [1.58, 2.91, 47.19], [-1.6, 9.87, 47.21], [-1.6, 9.87, 45.09], [1.58, 2.91, 45.07], [0.42, 9.46, 42.99], [-1.6, 9.87, 42.97], [-1.6, 9.87, 40.87], [-1.31, 11.92, 40.87], [1.58, 2.92, 38.76], [-1.6, 9.87, 38.76], [-1.6, 9.87, 36.66], [-1.89, 7.83, 36.66], [1.58, 2.92, 34.54], [-1.6, 9.87, 34.54], [-1.6, 9.87, 32.43], [1.58, 2.93, 32.41], [1.6, 2.9, 30.24], [-1.59, 9.88, 30.34], [-1.31, 11.92, 47.19], [0.71, 11.51, 47.21], [0.71, 11.51, 45.09], [-1.31, 11.92, 45.07], [-2.47, 3.73, 42.99], [0.71, 11.51, 42.97], [0.71, 11.51, 40.87], [-4.21, 6.19, 40.87], [-1.31, 11.92, 38.76], [0.71, 11.51, 38.76], [0.71, 11.51, 36.66], [0.43, 9.46, 36.66], [-1.31, 11.92, 34.54], [0.72, 11.51, 34.54], [0.73, 11.5, 32.42], [-1.31, 11.92, 32.44], [-1.29, 11.88, 30.39], [0.72, 11.52, 30.26], [-4.21, 6.19, 47.19], [-2.18, 5.78, 47.21], [-2.18, 5.78, 45.09], [-4.21, 6.19, 45.07], [-0.16, 5.37, 42.99], [-2.18, 5.78, 42.97], [-2.18, 5.78, 40.87], [-1.89, 7.83, 40.87], [-4.21, 6.19, 38.76], [-2.18, 5.78, 38.76], [-2.18, 5.78, 36.66], [-2.47, 3.74, 36.66], [-4.2, 6.19, 34.54], [-2.18, 5.78, 34.53], [-2.18, 5.78, 32.41], [-4.21, 6.18, 32.42], [-4.27, 6.22, 30.35], [-2.2, 5.78, 30.18], [-1.89, 7.82, 47.19], [0.13, 7.42, 47.21], [0.13, 7.42, 45.09], [-1.89, 7.83, 45.07], [2.16, 7.01, 42.99], [0.13, 7.42, 42.97], [0.14, 7.42, 40.87], [0.43, 9.46, 40.87], [-1.89, 7.83, 38.76], [0.14, 7.42, 38.76], [0.14, 7.42, 36.66], [-0.15, 5.37, 36.66], [-1.9, 7.83, 34.54], [0.13, 7.42, 34.54], [0.12, 7.42, 32.45], [-1.9, 7.82, 32.43], [-1.88, 7.86, 30.33], [0.13, 7.41, 30.39], [0.42, 9.46, 47.19], [2.45, 9.05, 47.21], [2.45, 9.05, 45.09], [0.42, 9.46, 45.07], [-0.73, 1.28, 42.99], [2.45, 9.05, 42.97], [2.45, 9.06, 40.87], [-2.47, 3.74, 40.87], [0.43, 9.46, 38.76], [2.45, 9.06, 38.76], [2.45, 9.06, 36.66], [2.16, 7.01, 36.66], [0.43, 9.47, 34.54], [2.45, 9.06, 34.54], [2.46, 9.07, 32.43], [0.43, 9.47, 32.44], [0.43, 9.44, 30.3], [2.45, 9.05, 30.33]], "largest_force_eV_per_A": 0.017}, "notes_on_the_results": {"warnings": ["Sr₃BiN's bare levels, and so the dipole, are those of its partly filled plane, and may be far from a real surface's. So may the line-up, where the crystals hardly bond.", "The slab of MgO carries a field, by which its levels are put 0.12 eV lower at the interface than in its middle. The values are less sure for that.", "The comparison with measurements had no search of the whole zone, and took every spin–orbit shift from r²SCAN, so it doesn't test how the edges of Sr₃BiN are found here."]}, "run_times": ["structure search with the learned potential PET-MAD and D3 (222 atoms): 302 s on 16 vCPUs (AMD EPYC).", "r²SCAN+rVV10 potentials and edges of a bulk crystal in our DFT code, 2 runs (2 to 5 atoms): 5 to 6 s each on 16 vCPUs (AMD EPYC, Intel Xeon).", "HSE06 band edges of a bulk crystal in our DFT code, 2 runs (2 to 5 atoms): 4 to 6 s each on 16 vCPUs (AMD EPYC).", "r²SCAN+rVV10 relaxation of a slab in our DFT code (222 atoms): 2,489 s on 16 vCPUs (AMD EPYC).", "r²SCAN+rVV10 single point of a slab in our DFT code (222 atoms): 1,010 s on 60 vCPUs (AMD EPYC).", "r²SCAN+rVV10 relaxation of a slab in our DFT code, 2 runs (60 to 162 atoms): 65 to 87 s each on 16 vCPUs (AMD EPYC).", "r²SCAN+rVV10 single point of a slab in our DFT code, 2 runs (60 to 162 atoms): 73 to 75 s each on 16 vCPUs (AMD EPYC).", "r²SCAN+rVV10 single point of a slab in our DFT code, with no result as it stopped with an error, 2 runs: 641 to 704 s each on 16 vCPUs (Intel Xeon).", "HSE06 band edges of Sr₃BiN, at listed points and over the zone, in our DFT code (5 atoms): 8 s on 16 vCPUs (AMD EPYC).", "HSE06 band edges of Sr₃BiN over the zone, without and with spin–orbit coupling, each started from r²SCAN, in our DFT code (5 atoms): 65 s on 16 vCPUs (Intel Xeon).", "HSE06 band edges of MgO, at listed points and over the zone, in our DFT code (2 atoms): 10 s on 16 vCPUs (Intel Xeon)."]}